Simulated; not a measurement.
{"formula": "La7Ir5In6Ge3", "space_group": "P-6", "property": "orbital make-up of the electronic states", "method": {"name": "r²SCAN, with Löwdin's projections of the states", "program": "our DFT code", "known_error": "In our tests on 61 crystals, our DFT code and VASP agreed within 0.05 eV on a centre and 1 point on a share nine times in ten, but another choice of orbitals often changes a share by 10 to 60% of itself, and typically moves a centre by 0.1 eV, or by 0.3 for an early metal's d and 0.7 for a metal's p."}, "notes": ["Our DFT code projects the states on free atoms' orbitals, made orthogonal by Löwdin's method, and our own script averages over energy, so counts and shares are approximate.", "A shell's centre is the mean energy of the middle 80% of its filled states, over all its element's atoms, and its marks are the means around their 10% and 90% points. Its count includes its share of the bonds, so a formally empty shell has one too.", "Energies are from the Fermi level, and states are counted down to −12 eV, or −17 for La 5d, In 5s, In 5p, Ge 4s and Ge 4p. A shell may have gaps between its marks, so its centre is a mean and needn't be a level. Weight in a distant band can pull a mark far out, and the centre too.", "Densities of states are of both spins, and are converged to about 5%, except beside narrow peaks and in dips. Those at the Fermi level are averaged over about 0.1 eV, so beside a steep edge they take in its tail.", "The rest of the states lies in shells that aren't named, such as most elements' outer s, or in no orbital, as between the atoms. Most metals' empty p shells aren't projected on, so their neighbours' counts and shares take in part of that weight.", "The d shell of La is wide enough to take in part of the neighbours' states, so its weight in the filled states and at the Fermi level can be too high.", "The f shell of La is empty in the free atom, so its count is mixed in from other states, and its weight in the filled states and at the Fermi level depends much on the projection.", "These states are calculated without spin–orbit coupling, which would split In 5p and Ir 5d."], "structure": {"cell": {"a": 11.73, "c": 4.281}, "sites": [["La", "1a", 0, 0, 0], ["La", "3j", 0.0721, 0.3754, 0], ["La", "3j", 0.3782, 0.2915, 0], ["Ir", "1c", "1/3", "2/3", 0], ["Ir", "1e", "2/3", "1/3", 0], ["Ir", "3k", 0.2508, 0.0832, 0.5], ["In", "3k", 0.1674, 0.6463, 0.5], ["In", "3k", 0.5185, 0.1687, 0.5], ["Ge", "3k", 0.0786, 0.8431, 0.5]], "relaxed_in": "r²SCAN", "starting_structure": "a guess, made by putting other elements into another crystal's structure, and relaxing or resizing it with learned potentials"}, "values": {"filled_shells": {"La 5d": {"electrons_per_atom": 2.1, "centre_eV": -2.38, "lower_mark_eV": -6.3, "upper_mark_eV": -0.3}, "La 4f": {"electrons_per_atom": 0.2, "centre_eV": -1.56, "lower_mark_eV": -3.8, "upper_mark_eV": -0.2}, "Ir 5d": {"electrons_per_atom": 8.1, "centre_eV": -2.38, "lower_mark_eV": -3.7, "upper_mark_eV": -1.0}, "In 5s": {"electrons_per_atom": 1.2, "centre_eV": -5.6, "lower_mark_eV": -7.8, "upper_mark_eV": -2.1}, "In 5p": {"electrons_per_atom": 2.0, "centre_eV": -2.51, "lower_mark_eV": -6.5, "upper_mark_eV": -0.4}, "Ge 4s": {"electrons_per_atom": 1.3, "centre_eV": -8.61, "lower_mark_eV": -9.2, "upper_mark_eV": -4.5}, "Ge 4p": {"electrons_per_atom": 2.9, "centre_eV": -2.5, "lower_mark_eV": -4.9, "upper_mark_eV": -0.4}}, "states_at_the_fermi_level_per_eV_per_atom": 0.77, "mean_states_per_eV_per_atom_in_ranges_from_the_fermi_level": {"−1.5 to 0 eV": 0.67, "−0.3 to 0 eV": 0.67, "0 to 0.3 eV": 0.66, "0 to 1.5 eV": 0.51}, "shares_at_the_fermi_level_percent": {"La 5d": 32, "In 5p": 24, "Ir 5d": 21, "Ge 4p": 11, "La 4f": 4, "In 5s": 1, "Ge 4s": 1, "the rest": 6}, "states_at_the_fermi_level_per_eV_per_atom_of_its_element": {"La 5d": 0.74, "La 4f": 0.1, "Ir 5d": 0.67, "In 5s": 0.024, "In 5p": 0.63, "Ge 4s": 0.04, "Ge 4p": 0.61}}, "ground_state": {"method": "r²SCAN", "program": "our DFT code", "energy_above_hull_meV_per_atom": 6, "magnetic_order": "none"}, "notes_on_the_results": {"notes": ["Within 1.5 eV of the Fermi level the density of states, per eV and atom and averaged over about 0.1 eV, is highest (0.83) at −0.60 eV. Within 1.5 eV of the Fermi level it is lowest (0.30) at +0.65 eV."]}, "run_times": {"this_property": ["Our DFT code, r²SCAN single point with density of states (21 atoms, 128 k-points, 735-point k-mesh for the density of states): 2.1 min on 16 vCPUs (AMD EPYC)."]}}